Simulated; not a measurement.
{"formula": "Pb4Y3BiO14", "space_group": "R-3m", "property": "Bader charges", "method": {"name": "r²SCAN, with Bader's analysis of the density", "program": "our DFT code", "known_error": "In our tests on over 100 crystals, our DFT code's and VASP's mean charges of an element differed by 0.01 e in the median, and by about 0.3 e at most, in perchlorates, where our DFT code's match a calculation with all the electrons."}, "notes": ["Sites are numbered by element in the order of the structure's list, and are given only where an element's atoms differ by 0.05 e or more.", "A Bader charge is not an oxidation state: in a salt it's usually smaller, and in an alloy it also counts how the atoms share the space.", "Our own script averages the atoms' charges, and gives any maximum of the density on a bond between two like atoms of a non-metal or metalloid to those atoms.", "The values leave out spin–orbit coupling.", "The remaining notes are on the crystal's structure and ground state.", "The gap in r²SCAN is typically 20 to 30% too narrow, by our tests."], "values": {"mean_charges_e": {"Pb": 2.14, "Y": 2.3, "Bi": 2.0, "O": -1.25}, "charges_of_unlike_sites_e": {"O1": -1.42, "O2": -1.21, "O3": -1.23}, "mean_basin_volumes_Å3": {"Pb": 14.2, "Y": 12.9, "Bi": 17.5, "O": 14.0}}, "structure": {"cell": {"a": 7.592, "c": 18.523}, "sites": [["Pb", "3a", 0, 0, 0], ["Pb", "9d", 0.5, 0, 0.5], ["Y", "9e", 0.5, 0, 0], ["Bi", "3b", 0, 0, 0.5], ["O", "6c", 0, 0, 0.3708], ["O", "18h", 0.1454, 0.8546, 0.2004], ["O", "18h", 0.1474, 0.8526, 0.9488]], "relaxed_in": "r²SCAN", "starting_structure": "a guess, made by putting other elements into another crystal's structure, and relaxing or resizing it with learned potentials"}, "ground_state": {"method": "r²SCAN", "program": "our DFT code", "energy_above_hull_meV_per_atom": 4, "magnetic_order": "none"}, "run_times": {"this_property": ["Our DFT code, r²SCAN single point with Bader charges (22 atoms, 5×5×5 k-mesh): 37 s on 4 vCPUs (Intel Xeon)."]}}